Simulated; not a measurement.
{"material": "Pa-3 SrN₂O₆(100) on I4/mmm Ba₄Sb₂O(001)", "family": "junctions of semiconductors and insulators", "design": {"substrate": "Ba4Sb2O", "film": "SrN2O6", "fit": 1}, "method": "One abrupt interface between two stoichiometric slabs in vacuum, at 0 K, with the film strained to the substrate. Indices are on the axes of each space group's standard setting. Each crystal was relaxed beforehand in r²SCAN+rVV10 in VASP. The learned potential PET-MAD ranked its faces and endings, and with D3 chose the arrangement, and but for magnetic metals and some other magnets set the film's thinning and inner displacements and each slab's far face, which DFT holds as they are. r²SCAN+rVV10 in our DFT code (PAW, 480 eV, dipole correction) relaxed up to 6 Å on each side of the interface, and the same atoms of each slab alone, for up to three pairs of endings. The values are those of the pair with the highest work of separation less the cost of its two cuts, which is the potential's less what the bare slabs gain in DFT. Band edges are those of the unstrained bulk crystals in HSE06, plus any spin–orbit shift from r²SCAN in VASP, lined up by the atoms' potentials in each slab's middle, and followed to the interface along any field there.", "check_against_measurements": {"summary": "The valence offsets were compared with published measurements on 103 pairs, whatever face was measured, and the conduction offsets on 40, many of them derived from measured gaps. They were 0.91 and 0.93 eV off (root mean square). Half of the valence offsets were within 0.38 eV, but 19 missed by over 1 eV, and the worst by 3.9 eV. Sorted afterwards, those with a face that is said to be made neutral by a partly filled plane, or with a warning of a field, did no better than predicting no change, and those with a gap of over 6 eV were about 1.2 eV off. The work and the dipole are unchecked. About a fifth of the library was added after this comparison: most of its magnets, ordered alloys and semimetals, every crystal of over 24 atoms, and those with Pr, Nd or a noble gas.", "properties": {"valence offset": {"bar": "missed, with a mean error in a change of 0.92 eV, against a bar of 0.35 and 1.76 for predicting no change", "least_change_taken_as_resolved": "0.95 eV"}, "conduction offset": {"bar": "missed, with a mean error in a change of 0.70 eV, against a bar of 0.35 and 1.42 for predicting no change", "least_change_taken_as_resolved": "0.95 eV"}}}, "known_limit": "Our DFT code often warns that a k-mesh, which is shifted off Γ, lacks the crystal's symmetry. For 107 bulk crystals with that warning, the HSE06 gaps were within 0.1 eV of VASP's. Its effect on the slabs is untested.", "warnings": ["Only those faces of SrN₂O₆ that have small cells were tried, so it may have one of lower energy.", "Nothing tests how far the two crystals would react in time, or whether this interface could be grown. Other faces, endings or oxygen contents can give very different values."], "substrate": {"formula": "Ba4Sb2O", "space_group": "I4/mmm", "lattice_lengths_A": [5.251, 5.251, 18.231], "face": "(001)", "cells_in_the_ending": 1, "outer_planes_before_relaxing": "Ba, Sb at 0.6 Å", "on_the_relaxed_bare_face": "each element's outermost atom lies at a depth of 0.0 Å for Ba, 0.5 Å for Sb and 2.6 Å for O", "hse06_gap_eV": 0.96, "r2scan_rvv10_gap_without_spin_orbit_coupling_eV": 0.91, "spin_orbit_coupling_included": true, "bare_ionisation_energy_eV": 3.52, "bare_electron_affinity_eV": 2.56}, "film": {"formula": "SrN2O6", "space_group": "Pa-3", "lattice_lengths_A": [7.684, 7.684, 7.684], "face": "(100)", "cells_in_the_ending": 1, "outer_planes_before_relaxing": "O₄, N₂ at 0.5 Å, Sr₂O₂ at 1.7 Å, O₂ at 1.9 Å", "on_the_relaxed_bare_face": "each element's outermost atom lies at a depth of 0.0 Å for O, 0.6 Å for N and 2.0 Å for Sr", "note": "The lattice lengths are the unstrained crystal's, and the bare levels the strained film's.", "hse06_gap_eV": 5.78, "r2scan_rvv10_gap_without_spin_orbit_coupling_eV": 4.31, "spin_orbit_coupling_included": true, "bare_ionisation_energy_eV": 9.74, "bare_electron_affinity_eV": 3.96}, "fit": "1 cell of SrN₂O₆(100) on 2 of Ba₄Sb₂O(001), with [001] along [1-10], in 55.2 Å² and 132 atoms; the film is strained by −3.4% and −3.4% in the plane and +4.8% along its normal", "values": {"valence_offset_eV": -4.7, "conduction_offset_eV": 0.12, "work_of_separation_J_per_m2": 0.49, "shortest_distance_across_A": 2.8, "interface_dipole_eV": 1.52, "alignment": "between types I and II, as the two conduction edges are nearly level"}, "standard_errors": {}, "definitions": {"valence_offset_eV": "The film's valence edge less the substrate's.", "conduction_offset_eV": "The film's conduction edge less the substrate's.", "work_of_separation_J_per_m2": "The energy to part the interface into two relaxed slabs, with the film still strained.", "shortest_distance_across_A": "The shortest distance between an atom of the substrate and one of the film.", "interface_dipole_eV": "How far joining raises the film's levels against the substrate's, from where a common vacuum level puts them."}, "search": ["the learned potential PET-MAD, with D3's dispersion, relaxed 32 placings, and has a work of separation of 0.65 J/m² for this one", "Ba₄Sb₂O ends, before relaxing and in one cell of its face, in Ba, Sb at 0.6 Å", "SrN₂O₆ ends, before relaxing and in one cell of its face, in O₄, N₂ at 0.5 Å, Sr₂O₂ at 1.7 Å, O₂ at 1.9 Å"], "other_endings": [], "bonding": "shortest distance across 2.80 Å (O–Ba, the film's atom first); contacts within 1.17 times their covalent radii and 0.7 Å of both atoms' shortest: O–Ba 7.3 per nm² at 2.80–2.82 Å, N–Ba 3.6 per nm² at 3.18 Å", "structure": {"cell_A": [[5.251, 5.251, 0.0], [-5.251, 5.251, 0.0], [0.0, 0.0, 60.48]], "symbols": "Ba Sb Ba Ba O Sb Ba Ba Sb Ba Ba O Sb Ba Ba Sb Ba Ba O Sb Ba Ba Sb Ba Ba O Sb Ba Ba Sb Ba Ba O Sb Ba Ba Sb Ba Ba O Sb Ba O O O O N N O O Sr Sr O O N N O O O O O O O O N N O O Sr Sr O O N N O O O O O O O O N N O O Sr Sr O O N N O O O O O O O O N N O O Sr Sr O O N N O O O O O O O O N N O O Sr Sr O O N N O O O O", "substrate_atoms": 42, "positions_from_the_learned_potential_A": [[-0.0, 0.0, 6.55], [-2.62, 7.88, 7.12], [-2.63, 5.25, 9.54], [0.0, 2.63, 9.54], [-5.25, 5.25, 9.19], [2.63, 2.63, 12.18], [0.0, 0.0, 12.78], [2.63, 2.63, 15.68], [-0.0, 10.5, 16.27], [0.0, 2.63, 18.78], [-2.63, 5.25, 18.78], [2.63, 2.63, 18.78], [0.0, 0.0, 21.29], [2.63, 2.63, 21.89], [-0.0, 10.5, 24.79], [2.63, 2.63, 25.39], [-2.62, 5.25, 27.89], [-0.0, 2.62, 27.88], [-5.25, 5.25, 27.54], [2.63, 2.64, 30.34], [5.21, 5.23, 31.27], [-0.0, 5.25, 6.55], [-2.62, 2.63, 7.12], [2.62, 5.25, 9.54], [0.0, 7.88, 9.54], [0.01, 5.25, 9.19], [-2.63, 2.63, 12.18], [0.0, 5.25, 12.78], [2.63, 7.88, 15.68], [-0.0, 5.25, 16.27], [0.0, 7.88, 18.78], [2.63, 5.25, 18.78], [2.63, 7.88, 18.78], [0.0, 5.25, 21.29], [-2.63, 2.63, 21.89], [-0.0, 5.25, 24.79], [2.63, 7.88, 25.39], [2.62, 5.26, 27.88], [0.0, 7.87, 27.9], [0.0, 5.25, 27.51], [-2.62, 2.65, 30.39], [0.02, 5.12, 31.35], [-2.23, 5.47, 53.93], [0.57, 7.98, 53.87], [-1.8, 3.35, 53.68], [-1.55, 8.37, 53.6], [-0.48, 7.85, 53.25], [-2.3, 4.41, 53.29], [-0.47, 7.14, 52.18], [-2.92, 4.42, 52.16], [2.15, 7.08, 51.91], [-3.06, 7.02, 51.89], [-0.48, 1.21, 51.91], [1.57, 4.4, 51.88], [-0.46, 0.67, 50.77], [1.04, 4.42, 50.74], [0.86, 5.51, 50.16], [-4.63, 5.72, 50.19], [0.72, 3.36, 50.18], [3.72, 5.6, 50.22], [1.06, 8.3, 49.78], [-1.84, 5.96, 49.7], [-1.84, 8.12, 49.68], [-2.04, 3.07, 49.68], [-1.51, 7.04, 49.16], [-3.14, 3.36, 49.19], [-0.84, 7.03, 48.1], [-3.2, 3.99, 48.11], [-0.49, 4.39, 47.92], [-0.5, 9.64, 47.92], [-0.14, 1.75, 47.76], [2.21, 4.8, 47.73], [0.51, 1.77, 46.66], [2.09, 5.44, 46.64], [-4.35, 5.95, 46.15], [0.96, 5.61, 46.13], [3.11, 5.9, 46.07], [0.76, 2.86, 46.1], [-1.87, 5.5, 45.72], [0.48, 8.52, 45.73], [-1.72, 3.33, 45.66], [-1.67, 8.24, 45.69], [-0.54, 8.07, 45.17], [-2.11, 4.41, 45.15], [-0.42, 7.43, 44.09], [-2.76, 4.38, 44.06], [2.13, 7.02, 43.89], [-3.12, 7.02, 43.89], [-0.58, 1.36, 43.7], [1.78, 4.41, 43.72], [-0.47, 0.72, 42.62], [1.12, 4.39, 42.63], [0.73, 5.46, 42.12], [-4.58, 5.81, 42.11], [0.88, 3.3, 42.07], [3.77, 5.5, 42.05], [1.15, 8.15, 41.72], [-1.73, 5.92, 41.7], [-1.9, 8.08, 41.63], [-1.96, 3.19, 41.65], [-1.5, 7.01, 41.13], [-3.09, 3.36, 41.14], [-0.84, 7.03, 40.04], [-3.2, 3.99, 40.06], [-0.49, 4.39, 39.87], [-0.5, 9.64, 39.87], [-0.14, 1.8, 39.59], [2.15, 4.81, 39.59], [0.51, 1.76, 38.53], [2.12, 5.42, 38.5], [-4.43, 5.91, 38.02], [1.02, 5.7, 37.97], [3.18, 5.74, 37.93], [0.84, 2.82, 37.95], [-1.67, 5.42, 37.44], [0.53, 8.48, 37.43], [-1.83, 3.27, 37.49], [-1.62, 8.32, 37.49], [-0.54, 8.15, 36.9], [-1.99, 4.35, 36.9], [-0.54, 7.63, 35.74], [-2.51, 4.36, 35.74], [2.09, 6.96, 35.92], [-3.18, 6.97, 35.95], [-0.54, 1.45, 35.51], [1.87, 4.32, 35.44], [-0.48, 0.86, 34.4], [1.16, 4.42, 34.41], [0.79, 5.57, 34.03], [-4.62, 5.72, 33.97], [0.83, 3.41, 33.77], [3.73, 5.91, 33.75]], "relaxed_positions_A": [[-0.0, 0.0, 6.55], [-2.62, 7.88, 7.12], [-2.63, 5.25, 9.54], [0.0, 2.63, 9.54], [-5.25, 5.25, 9.19], [2.63, 2.63, 12.18], [0.0, 0.0, 12.78], [2.63, 2.63, 15.68], [0.0, 10.5, 16.27], [0.0, 2.63, 18.78], [-2.63, 5.25, 18.78], [2.63, 2.63, 18.78], [0.0, 0.0, 21.29], [2.63, 2.63, 21.89], [0.0, 10.5, 24.79], [2.63, 2.63, 25.39], [-2.64, 5.25, 27.93], [-0.0, 2.62, 27.98], [-5.26, 5.24, 28.1], [2.64, 2.6, 30.48], [5.26, 5.16, 30.9], [-0.0, 5.25, 6.55], [-2.62, 2.63, 7.12], [2.62, 5.25, 9.54], [0.0, 7.88, 9.54], [0.01, 5.25, 9.19], [-2.63, 2.63, 12.18], [0.0, 5.25, 12.78], [2.63, 7.88, 15.68], [0.0, 5.25, 16.27], [0.0, 7.88, 18.78], [2.63, 5.25, 18.78], [2.63, 7.88, 18.78], [0.0, 5.25, 21.29], [-2.63, 2.63, 21.89], [0.0, 5.25, 24.79], [2.63, 7.88, 25.39], [2.62, 5.25, 27.98], [0.0, 7.86, 27.93], [-0.01, 5.24, 28.1], [-2.64, 2.64, 30.48], [-0.08, 5.25, 30.9], [-1.89, 6.15, 52.73], [0.91, 8.67, 52.67], [-1.47, 4.04, 52.48], [-1.21, 9.06, 52.4], [-0.15, 8.53, 52.05], [-1.96, 5.1, 52.09], [-0.14, 7.83, 50.98], [-2.58, 5.11, 50.96], [2.48, 7.77, 50.71], [-2.72, 7.71, 50.7], [-0.14, 1.9, 50.71], [1.9, 5.09, 50.68], [-0.12, 1.36, 49.57], [1.38, 5.11, 49.54], [1.2, 6.2, 48.96], [-4.29, 6.41, 48.99], [1.05, 4.05, 48.98], [4.06, 6.28, 49.02], [1.4, 8.99, 48.59], [-1.5, 6.65, 48.5], [-1.5, 8.81, 48.48], [-1.7, 3.76, 48.48], [-1.17, 7.73, 47.96], [-2.8, 4.05, 48.0], [-0.51, 7.72, 46.9], [-2.86, 4.68, 46.91], [-0.16, 5.08, 46.72], [-0.16, 10.33, 46.72], [0.2, 2.44, 46.56], [2.55, 5.49, 46.53], [0.85, 2.46, 45.46], [2.43, 6.13, 45.44], [-4.01, 6.64, 44.95], [1.29, 6.29, 44.93], [3.44, 6.59, 44.87], [1.1, 3.55, 44.9], [-1.53, 6.18, 44.52], [0.82, 9.21, 44.54], [-1.38, 4.02, 44.46], [-1.34, 8.93, 44.49], [-0.2, 8.75, 43.98], [-1.77, 5.09, 43.95], [-0.08, 8.12, 42.89], [-2.42, 5.07, 42.86], [2.46, 7.71, 42.69], [-2.78, 7.71, 42.7], [-0.24, 2.04, 42.51], [2.12, 5.1, 42.52], [-0.13, 1.4, 41.42], [1.46, 5.07, 41.43], [1.06, 6.15, 40.93], [-4.24, 6.5, 40.92], [1.22, 3.98, 40.87], [4.11, 6.18, 40.85], [1.49, 8.83, 40.52], [-1.39, 6.61, 40.5], [-1.56, 8.76, 40.43], [-1.62, 3.87, 40.46], [-1.16, 7.7, 39.93], [-2.75, 4.05, 39.95], [-0.51, 7.72, 38.84], [-2.86, 4.68, 38.86], [-0.16, 5.08, 38.67], [-0.16, 10.33, 38.67], [0.21, 2.49, 38.48], [2.49, 5.51, 38.49], [0.92, 2.45, 37.44], [2.46, 6.18, 37.43], [-3.95, 6.6, 37.0], [1.36, 6.55, 36.96], [3.52, 6.47, 36.84], [1.24, 3.51, 36.87], [-1.25, 6.12, 36.35], [0.89, 9.26, 36.31], [-1.48, 3.98, 36.45], [-1.26, 9.04, 36.43], [-0.2, 8.92, 35.79], [-1.58, 5.04, 35.81], [-0.2, 8.45, 34.62], [-2.04, 5.04, 34.63], [2.42, 7.72, 34.65], [-2.77, 7.66, 34.66], [-0.23, 2.04, 34.73], [2.07, 5.0, 34.71], [-0.19, 1.18, 33.82], [1.2, 5.04, 33.8], [0.73, 6.15, 33.43], [-4.33, 5.96, 33.45], [0.87, 3.98, 33.21], [4.0, 6.1, 33.23]], "largest_force_eV_per_A": 0.189}, "run_times": ["structure search with the learned potential PET-MAD and D3 (132 atoms): 475 s on 16 vCPUs (AMD EPYC).", "r²SCAN+rVV10 potentials and edges of a bulk crystal in our DFT code, 2 runs (7 to 36 atoms): 6 to 7 s each on 16 vCPUs (AMD EPYC).", "HSE06 band edges of a bulk crystal in our DFT code (7 atoms): 7 s on 16 vCPUs (AMD EPYC).", "HSE06 band edges of a bulk crystal in our DFT code (36 atoms): 16 s on 60 vCPUs (AMD EPYC).", "r²SCAN+rVV10 relaxation of a slab in our DFT code, 5 runs (42 to 132 atoms): 39 to 726 s each on 16 vCPUs (AMD EPYC, Intel Xeon).", "r²SCAN+rVV10 single point of a slab in our DFT code, 3 runs (42 to 132 atoms): 35 to 200 s each on 16 vCPUs (AMD EPYC, Intel Xeon)."]}